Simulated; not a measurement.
{"formula": "Ac3I2O10", "space_group": "I4/mmm", "property": "plasma frequency and Fermi velocity", "method": {"name": "r²SCAN", "program": "The DFT code and BoltzTraP2 26.3.1", "known_error": "In our tests on 28 metals, its plasma frequencies missed the measured ones by 13% in the median and were mostly too high, most of all in the magnets Fe and FeSn, at 1.7 and 2.6 times the measured."}, "notes": ["BoltzTraP2 interpolated the bands from 777 irreducible k-points. The sums over the Fermi surface are at 300 K, without spin–orbit coupling. The plasma frequency is Drude's, unscreened. All electrons are taken to have one mean free path λ, which isn't calculated. Correlations that make electrons heavier are left out.", "These are the figures of the magnetic order that is given, and can change much with that order.", "The remaining notes are on the crystal's structure and ground state.", "Without a U, r²SCAN can turn an insulating oxide or halide with moments into a metal.", "r²SCAN can give a metal moments that are too large, or that the real one lacks, and can choose the wrong order."], "caution": "Some of these results are doubtful; see the notes after them.", "values": {"plasma_frequency_eV": 0.71, "rms_fermi_velocity_1e5_m_per_s": 1.55, "resistivity_times_mean_free_path_1e-16_ohm_m2": 155, "lowest_plasma_frequency_eV": 0.63, "highest_plasma_frequency_eV": 0.76, "resistivity_times_mean_free_path_along_best_axis_1e-16_ohm_m2": 130, "resistivity_times_mean_free_path_along_worst_axis_1e-16_ohm_m2": 251, "spin_polarisation_of_current_percent": -25}, "structure": {"cell": {"a": 5.729, "c": 13.961}, "sites": [["Ac", "2a", 0, 0, 0], ["Ac", "4d", 0, 0.5, 0.25], ["I", "4e", 0, 0, 0.3923], ["O", "4e", 0, 0, 0.2584], ["O", "16m", 0.2409, 0.2409, 0.3817]], "relaxed_in": "r²SCAN", "starting_structure": "a guess, made by putting other elements into another crystal's structure, and relaxing or resizing it with learned potentials"}, "ground_state": {"method": "r²SCAN", "program": "dft", "energy_above_hull_meV_per_atom": 0, "magnetic_order": "ferromagnetic", "kind_of_order_is_decided_in_this_method": false}, "notes_on_the_results": {"notes": ["The plasma frequency is 0.76 eV in the ab plane and 0.63 along c, with a root mean square of 0.71.", "The resistivity times λ is 130 × 10⁻¹⁶ Ω m² in the ab plane and 251 along c, with a harmonic mean of 155.", "The mean plasma frequency is 0.44 eV for the majority spin and 0.56 eV for the minority spin, which add in squares. In these sums the two spins have 0.08 and 0.05 states per eV and atom, with root-mean-square velocities of 1.21 and 1.96 × 10⁵ m/s. With one relaxation time, the current's spin polarisation is 25%, in favour of the minority spin.", "In this method it has few carriers, whose number rests on a slight overlap of the bands, so these figures are only rough.", "The remaining notes are on the crystal's structure and ground state.", "The crystal's relaxation began in space group C2/m with 15 atoms in the primitive cell, and ended within 0.03 Å of the higher symmetry of space group I4/mmm.", "The magnetic order is undecided, since no order with opposed spins was tried."]}, "run_times": {"this_property": ["r²SCAN single point with band energies, 5 runs (15 atoms, 384 k-points, spin-polarised): from 66 s to 3.1 min (both of those: bands at 320 k-points) on 16 vCPUs, summing to 11 min.", "BoltzTraP2, band interpolation and Boltzmann transport, 3 runs (15 atoms, 2 bands): from 2 s (106 irreducible k-points) to 4 s (777 irreducible k-points) on 4 vCPUs, summing to 8 s.", "Together these used 2.9 vCPU-hours."]}}